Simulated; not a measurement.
{"series": "Wet etching by OH⁻, with 3 further water molecules: PO(OH)₂ bound to a bridge", "what_changes": "the group that leaves", "about": "These values are gathered from the members' own records, and the series may have further members that aren't given here. A pair of members is compared in the methods that have both. The methods disagree on it if two put it in opposite orders, each by more than any stated margin, and it's otherwise too close to tell if one is within that margin. Signs are counted likewise. A percentage is null where the mean size is within the margin. Agreement between methods doesn't show that they're right.", "quantities": [{"quantity": "the free-energy barrier at 25 °C, in kJ/mol, as the largest rise from the separate reactants, their complex or an intermediate", "methods_and_checks": ["Each cluster is a free molecule, whose name gives the bond that breaks after a dash, or as atoms 1 and 2 of its SMILES, and one step's rate isn't a film's etch rate. The functionals' values are def2-TZVPD single points by PySCF 2.15.1, in SMD water unless another continuum is named, on B3LYP-D4's structures, which a learned potential proposed, and with B3LYP-D4's vibrations. Any CCSD(T) is Psi4 1.11's DLPNO, with MP2's correction to the basis limit and ωB97M-V's solvation. The separate reactants are the cluster alone, and the etchant with its waters, each at 1 mol/L but for water, which is pure. Every method's barrier is along the path whose top is the lowest found by ωB97M-V, though it may start from a minimum beside that path, and every method's highest free energy is on that same path, which needn't be the lowest by the other methods. These calculations missed their check against measurements. ωB97M-V's barriers are 13 kJ/mol (17%) off on average for molecules in water, and order 49 of 53 clearly different pairs rightly, but its differences are about as far off as the measured ones are large. Against films' etch rates it's 27 kJ/mol (30%) off for Si, Ge and their compounds, and 44 (54%) too low for metals' oxides. It orders only 24 of 35 clear pairs of films rightly, and wrongly makes nitride faster than silica in dilute HF, and Ge slower than Si in H₂O₂.", "Water's own path also runs in such a bath, so a barrier above water's doesn't mean that this etchant slows the step."], "members": [{"member": "PO(OH)₂–OSi(OH)₃", "note": "Direct.", "ωB97M-V": 125.9, "PBE0-D3(BJ)": 133.6, "r²SCAN-D4": 122.7, "LC-ωPBE-D3(BJ)": 138.3, "ωB97M-V in C-PCM": 128.2}, {"member": "PO(OH)₂–OPO(OH)₂", "note": "Dissociative.", "ωB97M-V": 110.9, "PBE0-D3(BJ)": 116.8, "r²SCAN-D4": 110.2, "LC-ωPBE-D3(BJ)": 125.8}]}, {"quantity": "the path's highest free energy above the separate reactants at 25 °C, in kJ/mol", "methods_and_checks": ["Each cluster is a free molecule, whose name gives the bond that breaks after a dash, or as atoms 1 and 2 of its SMILES, and one step's rate isn't a film's etch rate. The functionals' values are def2-TZVPD single points by PySCF 2.15.1, in SMD water unless another continuum is named, on B3LYP-D4's structures, which a learned potential proposed, and with B3LYP-D4's vibrations. Any CCSD(T) is Psi4 1.11's DLPNO, with MP2's correction to the basis limit and ωB97M-V's solvation. The separate reactants are the cluster alone, and the etchant with its waters, each at 1 mol/L but for water, which is pure. Every method's barrier is along the path whose top is the lowest found by ωB97M-V, though it may start from a minimum beside that path, and every method's highest free energy is on that same path, which needn't be the lowest by the other methods. These calculations missed their check against measurements. ωB97M-V's barriers are 13 kJ/mol (17%) off on average for molecules in water, and order 49 of 53 clearly different pairs rightly, but its differences are about as far off as the measured ones are large. Against films' etch rates it's 27 kJ/mol (30%) off for Si, Ge and their compounds, and 44 (54%) too low for metals' oxides. It orders only 24 of 35 clear pairs of films rightly, and wrongly makes nitride faster than silica in dilute HF, and Ge slower than Si in H₂O₂.", "Water's own path also runs in such a bath, so a barrier above water's doesn't mean that this etchant slows the step."], "members": [{"member": "PO(OH)₂–OSi(OH)₃", "ωB97M-V": 31.2, "PBE0-D3(BJ)": 35.7, "r²SCAN-D4": 23.9, "LC-ωPBE-D3(BJ)": 48.8, "ωB97M-V in C-PCM": 30.8}, {"member": "PO(OH)₂–OPO(OH)₂", "ωB97M-V": -4.9, "PBE0-D3(BJ)": -10.0, "r²SCAN-D4": -18.8, "LC-ωPBE-D3(BJ)": 8.3, "ωB97M-V in C-PCM": -9.1}], "agreement": {"margin": 4.0, "all methods": {"on_each_member's_sign": {"agree": 1, "disagree": 1}, "on_each_pair's_order": {"agree": 1, "disagree": 0}}, "PBE0-D3(BJ) against ωB97M-V": {"on_each_member's_sign": {"agree": 2, "disagree": 0}, "on_each_pair's_order": {"agree": 1, "disagree": 0}, "mean_difference": -0.3, "mean_absolute_difference_as_percent_of_the_mean_size": 26.6, "mean_absolute_difference_in_changes_between_members_as_percent_of_their_mean_size": 26.6}, "r²SCAN-D4 against ωB97M-V": {"on_each_member's_sign": {"agree": 2, "disagree": 0}, "on_each_pair's_order": {"agree": 1, "disagree": 0}, "mean_difference": -10.6, "mean_absolute_difference_as_percent_of_the_mean_size": 58.7, "mean_absolute_difference_in_changes_between_members_as_percent_of_their_mean_size": 18.3}, "LC-ωPBE-D3(BJ) against ωB97M-V": {"on_each_member's_sign": {"agree": 1, "disagree": 1}, "on_each_pair's_order": {"agree": 1, "disagree": 0}, "mean_difference": 15.4, "mean_absolute_difference_as_percent_of_the_mean_size": 85.3, "mean_absolute_difference_in_changes_between_members_as_percent_of_their_mean_size": 12.2}, "ωB97M-V in C-PCM against ωB97M-V": {"on_each_member's_sign": {"agree": 2, "disagree": 0}, "on_each_pair's_order": {"agree": 1, "disagree": 0}, "mean_difference": -2.3, "mean_absolute_difference_as_percent_of_the_mean_size": 12.7, "mean_absolute_difference_in_changes_between_members_as_percent_of_their_mean_size": 10.5}}}]}